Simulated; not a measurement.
{"material": "Fm-3m SnTe(100) on P4₃2₁2 Y₂Ge₂O₇(001)", "family": "junctions of semiconductors and insulators", "design": {"substrate": "Y2Ge2O7", "film": "SnTe", "fit": 1}, "method": "One abrupt interface between two stoichiometric slabs in vacuum, at 0 K, with the film strained to the substrate. Indices are on the axes of each space group's standard setting. Each crystal was relaxed beforehand in r²SCAN+rVV10 in VASP. The learned potential PET-MAD ranked its faces and endings, and with D3 chose the arrangement, and but for magnetic metals and some other magnets set the film's thinning and inner displacements and each slab's far face, which DFT holds as they are. r²SCAN+rVV10 in our DFT code (PAW, 480 eV, dipole correction) relaxed up to 6 Å on each side of the interface, and the same atoms of each slab alone, for up to three pairs of endings. The values are those of the pair with the highest work of separation less the cost of its two cuts, which is the potential's less what the bare slabs gain in DFT. That pair's bare substrate is then looked up in a table, made once beforehand, of the slabs that this library's calculations relaxed for the same cut of that face. The lowest in the same cell and on the same k-mesh is taken, unless one on another mesh, or in a smaller cell that tiles this one, is clearly lower. Any with more paired anions is passed over. The table's slab is run as it stands, in this cell and on this k-mesh, and here it's 0.35 J/m² lower than the search's own. So the work of separation, the substrate's bare levels and the dipole are that slab's. The bare film is the search's own, and may not be its lowest. The film is then joined to that slab again, as it is wherever under 0.5 J/m² of work is left. On that build the new cell ends 0.14 J/m² below the first, so it's reported, and its positions from the learned potential are that placing's. The single points of both bare slabs are then that build's too, as are the bulk runs that line the slabs up. HSE06's edges are from an earlier build, and keep the places that they have there against the middle of r²SCAN+rVV10's gap. Band edges are those of the unstrained bulk crystals in HSE06, plus any spin–orbit shift, lined up by the atoms' potentials in each slab's middle, and followed to the interface along any field there. The spin–orbit shifts of SnTe are HSE06's own, on that build. They're how far the whole zone's edges move, against the mean potential, when the coupling is turned on. The spin–orbit shifts of Y₂Ge₂O₇ are from r²SCAN in VASP.", "check_against_measurements": {"summary": "The valence offsets were compared with published measurements on 103 pairs, whatever face was measured, and the conduction offsets on 40, many of them derived from measured gaps. They were 0.91 and 0.93 eV off (root mean square). Half of the valence offsets were within 0.38 eV, but 19 missed by over 1 eV, and the worst by 3.9 eV. Sorted afterwards, those with a face that is said to be made neutral by a partly filled plane, or with a warning of a field, did no better than predicting no change, and those with a gap of over 6 eV were about 1.2 eV off. The work and the dipole are unchecked. About a fifth of the library was added after this comparison: most of its magnets, ordered alloys and semimetals, every crystal of over 24 atoms, and those with Pr, Nd or a noble gas.", "properties": {"valence offset": {"bar": "missed, with a mean error in a change of 0.92 eV, against a bar of 0.35 and 1.76 for predicting no change", "least_change_taken_as_resolved": "0.95 eV"}, "conduction offset": {"bar": "missed, with a mean error in a change of 0.70 eV, against a bar of 0.35 and 1.42 for predicting no change", "least_change_taken_as_resolved": "0.95 eV"}}}, "known_limit": "Our DFT code often warns that a k-mesh, which is shifted off Γ, lacks the crystal's symmetry. For 107 bulk crystals with that warning, the HSE06 gaps were within 0.1 eV of VASP's. Its effect on the slabs is untested.", "warnings": ["Only those faces of Y₂Ge₂O₇ that have small cells were tried, so it may have one of lower energy.", "Nothing tests how far the two crystals would react in time, or whether this interface could be grown. Other faces, endings or oxygen contents can give very different values."], "caution": "Some of these results are doubtful; see the notes after them.", "substrate": {"formula": "Y2Ge2O7", "space_group": "P4_32_12", "lattice_lengths_A": [6.799, 6.799, 12.379], "face": "(001)", "cells_in_the_ending": 1, "outer_planes_before_relaxing": "O, O at 0.3 Å, YGeO at 0.9 Å, O at 2.5 Å (the cut goes through a plane of Y₂Ge₂O₂, and leaves it partly filled, with YGeO)", "on_the_relaxed_bare_face": "each element's outermost atom lies at a depth of 0.0 Å for O, 0.9 Å for Ge and 1.0 Å for Y", "hse06_gap_eV": 5.83, "r2scan_rvv10_gap_without_spin_orbit_coupling_eV": 4.65, "spin_orbit_coupling_included": true, "bare_ionisation_energy_eV": 8.78, "bare_electron_affinity_eV": 2.95}, "film": {"formula": "SnTe", "space_group": "Fm-3m", "lattice_lengths_A": [6.337, 6.337, 6.337], "face": "(100)", "cells_in_the_ending": 1, "outer_planes_before_relaxing": "SnTe, SnTe at 3.2 Å", "on_the_relaxed_bare_face": "each element's outermost atom lies at a depth of 0.0 Å for Te and 0.2 Å for Sn", "note": "The lattice lengths are the unstrained crystal's, and the bare levels the strained film's.", "hse06_gap_eV": null, "r2scan_rvv10_gap_without_spin_orbit_coupling_eV": 0.06, "spin_orbit_coupling_included": true, "bare_ionisation_energy_eV": null, "bare_electron_affinity_eV": null}, "fit": "5 cells of SnTe(100) on 2 of Y₂Ge₂O₇(001), with [031] along [110], in 92.5 Å² and 202 atoms; the film is strained by −4.0% and −4.0% in the plane and +0.1% along its normal", "values": {"valence_offset_eV": null, "conduction_offset_eV": null, "work_of_separation_J_per_m2": null, "shortest_distance_across_A": 2.22, "interface_dipole_eV": null, "alignment": null}, "standard_errors": {}, "definitions": {"valence_offset_eV": "The film's valence edge less the substrate's.", "conduction_offset_eV": "The film's conduction edge less the substrate's.", "work_of_separation_J_per_m2": "The energy to part the interface into two relaxed slabs, with the film still strained.", "shortest_distance_across_A": "The shortest distance between an atom of the substrate and one of the film.", "interface_dipole_eV": "How far joining raises the film's levels against the substrate's, from where a common vacuum level puts them."}, "search": ["Y₂Ge₂O₇ ends, before relaxing and in one cell of its face, in O, O at 0.3 Å, YGeO at 0.9 Å, O at 2.5 Å (the cut goes through a plane of Y₂Ge₂O₂, and leaves it partly filled, with YGeO)", "SnTe ends, before relaxing and in one cell of its face, in SnTe, SnTe at 3.2 Å"], "other_endings": [], "bonding": "shortest distance across 2.22 Å (Sn–O, the film's atom first); contacts within 1.17 times their covalent radii and 0.7 Å of both atoms' shortest: Sn–O 1.1 per nm² at 2.22 Å, Te–Y 1.1 per nm² at 3.34 Å, Sn–Y 1.1 per nm² at 3.49 Å", "structure": {"cell_A": [[6.799, 6.799, 0.0], [-6.799, 6.799, 0.0], [0.0, 0.0, 56.0]], "symbols": "O O Y Ge O O O O Y Ge O O Ge Y O O O O O Y Ge O O Ge Y O O O O O Y Ge O O Ge Y O O O O O Y Ge O O Ge Y O O O O O Y Ge O O Ge Y O O O O Ge Y O O O O Y Ge O O O O Y Ge O O Ge Y O O O O O Y Ge O O Ge Y O O O O O Y Ge O O Ge Y O O O O O Y Ge O O Ge Y O O O O O Y Ge O O Ge Y O O O O Ge Y O O Sn Te Sn Te Sn Te Sn Te Sn Te Sn Te Sn Te Sn Te Sn Te Sn Te Sn Te Sn Te Sn Te Sn Te Sn Te Sn Te Sn Te Sn Te Sn Te Sn Te Sn Te Sn Te Sn Te Sn Te Sn Te Sn Te Sn Te Sn Te Sn Te Sn Te Sn Te Sn Te Sn Te Sn Te Sn Te", "substrate_atoms": 132, "positions_from_the_learned_potential_A": [[-3.28, 8.4, 7.7], [-1.87, 11.13, 7.26], [4.16, 6.21, 7.97], [-2.84, 10.02, 8.23], [2.84, 4.62, 8.75], [-1.92, 9.47, 9.71], [4.72, 6.17, 10.04], [0.41, 4.55, 10.73], [2.5, 5.67, 10.93], [-0.66, 12.69, 11.04], [-6.23, 7.13, 10.82], [2.88, 3.58, 11.42], [-2.7, 9.15, 11.26], [0.83, 2.49, 11.31], [-3.84, 7.85, 11.71], [-1.23, 9.06, 12.19], [5.39, 5.6, 12.62], [2.38, 5.55, 13.21], [1.1, 2.97, 13.54], [-4.4, 7.64, 14.08], [2.36, 4.08, 14.14], [-3.19, 9.67, 14.19], [0.21, 0.53, 14.22], [5.76, 6.12, 14.28], [-1.0, 9.35, 14.34], [-2.3, 7.23, 14.88], [-0.97, 11.45, 15.2], [2.06, 4.74, 15.76], [-4.65, 7.77, 16.31], [-0.43, 9.1, 16.64], [-2.55, 7.8, 17.17], [0.68, 1.04, 17.23], [6.27, 6.59, 17.29], [-2.87, 9.99, 17.32], [2.72, 4.44, 17.37], [-0.85, 11.2, 17.43], [3.83, 5.7, 17.97], [1.25, 4.37, 18.3], [1.34, 1.34, 18.85], [-2.43, 8.05, 19.4], [-1.1, 10.63, 19.73], [4.4, 5.95, 20.27], [-2.36, 9.52, 20.33], [3.19, 3.93, 20.38], [-0.21, 13.07, 20.41], [-5.76, 7.48, 20.47], [1.0, 4.24, 20.53], [2.31, 6.4, 21.07], [0.95, 2.12, 21.43], [-2.0, 8.96, 21.96], [4.61, 5.91, 22.56], [0.38, 4.44, 22.71], [2.49, 5.88, 23.46], [-0.72, 12.41, 23.45], [-6.37, 6.92, 23.62], [2.81, 3.71, 23.48], [-2.82, 9.23, 23.5], [0.68, 2.33, 23.6], [-4.03, 8.08, 24.14], [-1.45, 8.79, 24.52], [-1.03, 11.53, 24.94], [5.12, 6.32, 27.18], [4.53, 4.93, 26.26], [-2.66, 7.96, 26.21], [-3.58, 5.88, 25.51], [-2.66, 10.12, 26.77], [3.52, 8.4, 7.7], [-1.87, 4.33, 7.26], [-2.64, 6.21, 7.97], [-2.84, 3.22, 8.23], [-3.96, 4.62, 8.75], [-1.92, 2.67, 9.71], [-2.08, 6.17, 10.04], [0.41, 11.35, 10.73], [-4.3, 5.67, 10.93], [-0.66, 5.89, 11.04], [0.57, 7.13, 10.82], [2.88, 10.38, 11.42], [4.1, 9.15, 11.26], [0.83, 9.29, 11.31], [2.96, 7.85, 11.71], [-1.23, 2.26, 12.19], [-1.41, 5.6, 12.62], [-4.41, 5.55, 13.21], [1.1, 9.77, 13.54], [2.4, 7.64, 14.08], [2.36, 10.88, 14.14], [3.61, 9.67, 14.19], [0.21, 7.33, 14.22], [-1.04, 6.12, 14.28], [-1.0, 2.55, 14.34], [4.5, 7.23, 14.88], [-0.97, 4.65, 15.2], [-4.74, 4.74, 15.76], [2.15, 7.77, 16.31], [-0.43, 2.3, 16.64], [4.24, 7.8, 17.17], [0.68, 7.84, 17.23], [-0.53, 6.59, 17.29], [-2.87, 3.19, 17.32], [-4.08, 4.44, 17.37], [-0.85, 4.4, 17.43], [-2.97, 5.7, 17.97], [1.25, 11.17, 18.3], [1.34, 8.14, 18.85], [4.37, 8.05, 19.4], [-1.1, 3.83, 19.73], [-2.4, 5.95, 20.27], [-2.36, 2.72, 20.33], [-3.61, 3.93, 20.38], [-0.21, 6.27, 20.41], [1.04, 7.48, 20.47], [1.0, 11.04, 20.53], [-4.49, 6.4, 21.07], [0.95, 8.92, 21.43], [-2.0, 2.16, 21.96], [-2.19, 5.9, 22.56], [0.38, 11.24, 22.71], [-4.31, 5.88, 23.46], [-0.72, 5.61, 23.45], [0.43, 6.92, 23.61], [2.81, 10.51, 23.48], [3.97, 9.23, 23.49], [0.68, 9.13, 23.6], [2.77, 8.08, 24.14], [-1.45, 1.99, 24.52], [-1.03, 4.74, 24.94], [-1.69, 6.32, 27.18], [-2.27, 4.93, 26.27], [4.15, 7.96, 26.21], [3.22, 5.88, 25.51], [-2.66, 3.32, 26.77], [1.58, 2.98, 48.58], [-1.14, 4.33, 48.74], [-1.16, 4.36, 45.66], [1.55, 3.0, 45.58], [1.57, 2.99, 42.38], [-1.15, 4.35, 42.38], [-1.15, 4.35, 39.21], [1.57, 2.99, 39.21], [1.57, 2.99, 36.04], [-1.15, 4.35, 36.04], [-1.16, 4.35, 32.77], [1.56, 2.99, 32.84], [1.56, 3.0, 29.84], [-1.16, 4.35, 29.68], [0.22, 7.06, 48.58], [-2.5, 8.41, 48.74], [-2.52, 8.44, 45.66], [0.19, 7.08, 45.58], [0.21, 7.07, 42.38], [-2.51, 8.43, 42.38], [-2.51, 8.43, 39.21], [0.21, 7.07, 39.21], [0.21, 7.07, 36.04], [-2.51, 8.43, 36.04], [-2.52, 8.43, 32.77], [0.2, 7.07, 32.84], [0.21, 7.08, 29.84], [-2.52, 8.43, 29.68], [4.3, 8.42, 48.58], [1.58, 9.77, 48.74], [1.56, 9.8, 45.66], [4.27, 8.44, 45.58], [4.29, 8.43, 42.38], [1.57, 9.79, 42.38], [1.57, 9.79, 39.21], [4.29, 8.43, 39.21], [4.29, 8.43, 36.04], [1.57, 9.79, 36.04], [1.56, 9.79, 32.77], [4.28, 8.43, 32.84], [4.28, 8.44, 29.84], [1.56, 9.79, 29.68], [-3.86, 5.7, 48.58], [0.22, 0.25, 48.74], [0.2, 0.28, 45.66], [-3.89, 5.72, 45.58], [-3.87, 5.71, 42.38], [0.21, 0.27, 42.38], [0.21, 0.27, 39.21], [-3.87, 5.71, 39.21], [-3.87, 5.71, 36.04], [0.21, 0.27, 36.04], [0.2, 0.27, 32.77], [-3.88, 5.71, 32.84], [-3.87, 5.72, 29.84], [0.2, 0.27, 29.68], [-1.14, 11.14, 48.58], [2.94, 5.69, 48.74], [2.92, 5.72, 45.66], [-1.17, 11.16, 45.58], [-1.15, 11.15, 42.38], [2.93, 5.71, 42.38], [2.93, 5.71, 39.21], [-1.15, 11.15, 39.21], [-1.15, 11.15, 36.04], [2.93, 5.71, 36.04], [2.92, 5.71, 32.77], [-1.16, 11.15, 32.84], [-1.15, 11.16, 29.84], [2.92, 5.71, 29.69]], "relaxed_positions_A": [[-3.28, 8.4, 7.7], [-1.87, 11.13, 7.26], [4.16, 6.21, 7.97], [-2.84, 10.02, 8.23], [2.84, 4.62, 8.75], [-1.92, 9.47, 9.71], [4.72, 6.17, 10.04], [0.41, 4.55, 10.73], [2.5, 5.67, 10.93], [-0.66, 12.69, 11.04], [-6.23, 7.13, 10.82], [2.88, 3.58, 11.42], [-2.7, 9.15, 11.26], [0.83, 2.49, 11.31], [-3.84, 7.85, 11.71], [-1.23, 9.06, 12.19], [5.39, 5.6, 12.62], [2.38, 5.55, 13.21], [1.1, 2.97, 13.54], [-4.4, 7.64, 14.08], [2.36, 4.08, 14.14], [-3.19, 9.67, 14.19], [0.21, 0.53, 14.22], [5.76, 6.12, 14.28], [-1.0, 9.35, 14.34], [-2.3, 7.23, 14.88], [-0.97, 11.45, 15.2], [2.06, 4.74, 15.76], [-4.65, 7.77, 16.31], [-0.43, 9.1, 16.64], [-2.55, 7.8, 17.17], [0.68, 1.04, 17.23], [6.27, 6.59, 17.29], [-2.87, 9.99, 17.32], [2.72, 4.44, 17.37], [-0.85, 11.2, 17.43], [3.83, 5.7, 17.97], [1.25, 4.37, 18.3], [1.34, 1.34, 18.85], [-2.43, 8.05, 19.4], [-1.1, 10.63, 19.73], [4.4, 5.95, 20.27], [-2.36, 9.52, 20.33], [3.19, 3.93, 20.38], [-0.21, 13.07, 20.41], [-5.76, 7.48, 20.47], [1.0, 4.24, 20.53], [2.31, 6.4, 21.07], [0.93, 2.11, 21.44], [-2.02, 8.99, 21.98], [4.6, 5.94, 22.54], [0.39, 4.46, 22.68], [2.48, 5.91, 23.44], [-0.73, 12.43, 23.4], [-6.38, 6.93, 23.61], [2.8, 3.75, 23.5], [-2.86, 9.24, 23.52], [0.62, 2.35, 23.61], [-4.09, 8.12, 24.17], [-1.5, 8.77, 24.55], [-1.07, 11.48, 24.84], [5.21, 6.31, 27.06], [4.53, 4.97, 26.16], [-2.72, 8.03, 26.29], [-3.51, 5.95, 25.54], [-2.71, 10.19, 26.73], [3.52, 8.4, 7.7], [-1.87, 4.33, 7.26], [-2.64, 6.21, 7.97], [-2.84, 3.22, 8.23], [-3.96, 4.62, 8.75], [-1.92, 2.67, 9.71], [-2.08, 6.17, 10.04], [0.41, 11.35, 10.73], [-4.3, 5.67, 10.93], [-0.66, 5.89, 11.04], [0.57, 7.13, 10.82], [2.88, 10.38, 11.42], [4.1, 9.15, 11.26], [0.83, 9.29, 11.31], [2.96, 7.85, 11.71], [-1.23, 2.26, 12.19], [-1.41, 5.6, 12.62], [-4.41, 5.55, 13.21], [1.1, 9.77, 13.54], [2.4, 7.64, 14.08], [2.36, 10.88, 14.14], [3.61, 9.67, 14.19], [0.21, 7.33, 14.22], [-1.04, 6.12, 14.28], [-1.0, 2.55, 14.34], [4.5, 7.23, 14.88], [-0.97, 4.65, 15.2], [-4.74, 4.74, 15.76], [2.15, 7.77, 16.31], [-0.43, 2.3, 16.64], [4.24, 7.8, 17.17], [0.68, 7.84, 17.23], [-0.53, 6.59, 17.29], [-2.87, 3.19, 17.32], [-4.08, 4.44, 17.37], [-0.85, 4.4, 17.43], [-2.97, 5.7, 17.97], [1.25, 11.17, 18.3], [1.34, 8.14, 18.85], [4.37, 8.05, 19.4], [-1.1, 3.83, 19.73], [-2.4, 5.95, 20.27], [-2.36, 2.72, 20.33], [-3.61, 3.93, 20.38], [-0.21, 6.27, 20.41], [1.04, 7.48, 20.47], [1.0, 11.04, 20.53], [-4.49, 6.41, 21.08], [0.94, 8.91, 21.44], [-2.01, 2.2, 21.98], [-2.21, 5.94, 22.55], [0.39, 11.26, 22.69], [-4.31, 5.92, 23.47], [-0.73, 5.63, 23.4], [0.41, 6.93, 23.61], [2.82, 10.56, 23.54], [3.94, 9.24, 23.52], [0.63, 9.15, 23.61], [2.7, 8.11, 24.11], [-1.5, 1.96, 24.54], [-1.02, 4.66, 24.85], [-1.47, 6.31, 27.01], [-2.22, 4.92, 26.16], [4.08, 7.97, 26.27], [3.2, 5.94, 25.49], [-2.67, 3.36, 26.74], [1.6, 2.89, 48.5], [-1.12, 4.24, 48.66], [-1.14, 4.27, 45.58], [1.57, 2.91, 45.51], [1.59, 2.9, 42.3], [-1.13, 4.26, 42.3], [-1.13, 4.26, 39.13], [1.59, 2.9, 39.13], [1.59, 2.9, 35.96], [-1.13, 4.26, 35.96], [-1.12, 4.3, 32.78], [1.61, 2.89, 32.78], [1.55, 2.87, 29.75], [-1.1, 4.23, 29.77], [0.24, 6.97, 48.5], [-2.48, 8.32, 48.66], [-2.5, 8.35, 45.58], [0.21, 6.99, 45.51], [0.23, 6.98, 42.3], [-2.49, 8.34, 42.3], [-2.49, 8.34, 39.13], [0.23, 6.98, 39.13], [0.23, 6.98, 35.96], [-2.49, 8.34, 35.96], [-2.48, 8.31, 32.78], [0.22, 6.98, 32.83], [-0.09, 6.73, 28.69], [-2.46, 8.27, 29.61], [4.32, 8.33, 48.5], [1.6, 9.68, 48.66], [1.58, 9.71, 45.58], [4.29, 8.35, 45.51], [4.31, 8.34, 42.3], [1.59, 9.7, 42.3], [1.59, 9.7, 39.13], [4.31, 8.34, 39.13], [4.31, 8.34, 35.96], [1.59, 9.7, 35.96], [1.51, 9.66, 32.62], [4.3, 8.36, 32.73], [4.21, 8.29, 29.74], [1.52, 9.62, 29.57], [-3.84, 5.61, 48.5], [0.24, 0.16, 48.66], [0.22, 0.19, 45.58], [-3.87, 5.63, 45.51], [-3.85, 5.62, 42.3], [0.23, 0.18, 42.3], [0.23, 0.18, 39.13], [-3.85, 5.62, 39.13], [-3.85, 5.62, 35.96], [0.23, 0.18, 35.96], [0.21, 0.17, 32.68], [-3.86, 5.59, 32.74], [-3.97, 5.48, 29.71], [0.24, 0.19, 29.66], [-1.12, 11.05, 48.5], [2.96, 5.6, 48.66], [2.94, 5.63, 45.58], [-1.15, 11.07, 45.51], [-1.13, 11.06, 42.3], [2.95, 5.62, 42.3], [2.95, 5.62, 39.13], [-1.13, 11.06, 39.13], [-1.13, 11.06, 35.96], [2.95, 5.62, 35.96], [2.89, 5.64, 32.71], [-1.17, 11.06, 32.71], [-1.27, 11.09, 29.64], [2.86, 5.65, 29.69]], "largest_force_eV_per_A": 0.05}, "notes_on_the_results": {"warnings": ["Y₂Ge₂O₇'s bare levels, and so the dipole, are those of its partly filled plane, and may be far from a real surface's. So may the line-up, where the crystals hardly bond.", "Over the whole zone, and with spin–orbit coupling, HSE06 leaves SnTe next to no gap, so it has no band edges to line up.", "The joined cell has rearranged, moving an atom of O in Y₂Ge₂O₇ by 2.5 Å, and another search could end elsewhere.", "Alone, the slab of Y₂Ge₂O₇ has rearranged, moving an atom of O by 2.5 Å, much as in the joined cell. Its bare levels are that slab's, and the work is measured against it.", "The comparison with measurements had each search's own bare slabs and joined cell, so it doesn't test a work that is found this way."], "why_null": "Values of valence_offset_eV, conduction_offset_eV, work_of_separation_J_per_m2, interface_dipole_eV, alignment, hse06_gap_eV, bare_ionisation_energy_eV and bare_electron_affinity_eV that aren't known to be sound are left out."}, "run_times": ["structure search with the learned potential PET-MAD and D3 (202 atoms): 486 s on 16 vCPUs (AMD EPYC).", "r²SCAN+rVV10 potentials and edges of a bulk crystal in our DFT code, 2 runs (2 to 44 atoms): 4 to 14 s each on 16 vCPUs (AMD EPYC).", "HSE06 band edges of a bulk crystal in our DFT code (44 atoms): 17 s on 60 vCPUs (AMD EPYC).", "HSE06 band edges of a bulk crystal in our DFT code (2 atoms): 4 s on 16 vCPUs (AMD EPYC).", "r²SCAN+rVV10 relaxation of a slab in our DFT code, 3 runs (70 to 202 atoms): 39 to 937 s each on 16 vCPUs (AMD EPYC).", "r²SCAN+rVV10 single point of a slab in our DFT code, 3 runs (70 to 202 atoms): 25 to 184 s each on 16 vCPUs (AMD EPYC).", "r²SCAN+rVV10 single point of the table's slab in our DFT code (132 atoms): 64 s on 16 vCPUs (AMD EPYC).", "r²SCAN+rVV10 single point of a slab in our DFT code, 2 runs (202 atoms): 191 to 312 s each on 16 vCPUs (Intel Xeon).", "r²SCAN+rVV10 single point of a slab in our DFT code, 2 runs (70 to 132 atoms): 103 to 108 s each on 8 vCPUs (Intel Xeon).", "potentials and band edges of a bulk crystal in our DFT code, in r²SCAN+rVV10, 2 runs (2 to 44 atoms): 9 to 11 s each on 16 vCPUs (Intel Xeon).", "search of a film's placings with the learned potential PET-MAD and D3 (202 atoms): 100 s on 16 vCPUs (AMD EPYC).", "r²SCAN+rVV10 relaxation of a slab in our DFT code (202 atoms): 595 s on 32 vCPUs (Intel Xeon).", "HSE06 band edges of Y₂Ge₂O₇, at listed points and over the zone, in our DFT code (44 atoms): 32 s on 16 vCPUs (AMD EPYC).", "HSE06 band edges of SnTe, at listed points and over the zone, in our DFT code (2 atoms): 7 s on 16 vCPUs (AMD EPYC).", "HSE06 band edges of SnTe over the zone, without and with spin–orbit coupling, each started from r²SCAN, in our DFT code (2 atoms): 16 s on 16 vCPUs (Intel Xeon)."]}